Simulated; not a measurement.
{"interface": "coincidence interface of Cu(111) with N-terminated TiN(111)", "series": ["Clean interfaces of Cu(111) with liners and caps", "Clean interfaces of conductors with N-terminated TiN(111)"], "method": "Plane-wave PAW r²SCAN in our DFT code, at 0 K, with a smooth cutoff centred on 510 eV. The cell is a superlattice of 147 atoms and 66 Å², with no vacuum. The wire, Cu, has its own lattice, and its partner is strained to fit. The atoms and the period were relaxed with 3×3 k-points in the plane and 0.25 eV of Gaussian smearing. The works are from single points with 5×5 k-points and 0.2 eV, extrapolated to no smearing, each with a search for lower electronic states, magnetic ones included. The superlattice's k-points are staggered along z on purpose, for which our DFT code can warn of an asymmetric mesh. A parted cell has 13 Å of vacuum and a dipole correction, and was shaken and relaxed, with the atoms at the superlattice's second interface held. No reconstruction of a bare face was searched for. r²SCAN+rVV10, PBEsol and RPBE are single points on those structures, scaled to their own volumes of Cu.", "search": "The learned potentials PET-MAD-XS and PET-MAD proposed forms of a slab, in two independent searches. They made 51 relaxations and 96 short anneals, over translations of one crystal and over the number of Cu atoms at the interface. DFT's low forms then had 16 anneals of 20 ps on another learned potential. The orientation and the partner's termination were chosen, and not searched. The interface was kept sharp, so mixing and reaction weren't tried. r²SCAN relaxed 18 of the forms. The lowest (on the finer mesh, where several were close), or a more symmetric one within 0.03 eV of it, was closed into the superlattice, whose second interface is as cut. That was relaxed again when shaken, and with the potential's likeliest vacancies and extra Cu atoms. Nothing there was over 0.05 eV lower.", "known_errors": "On the same structures of nine interfaces with small repeats and no magnetic metal, two of them with compound wires, VASP's r²SCAN (with rVV10 for one), on other k-points, gave works of separation within 0.05 J/m², and within 1.4%, of our DFT code's. In 12 interfaces with elemental wires that were drawn at random, and in five on SiO2, further anneals of twice the length, from another seed, found no form over 0.05 eV lower. No conductor's thickness was tested. A real liner is often amorphous, off its formula, oxidised or mixed with the wire, and a small cell has no widely spaced misfit dislocations.", "lab_check": "This sort missed its lab check, of works of adhesion. Differences between pairs were off by 1.35 J/m², or 143% of their measured size. Ours was the weakest of the one to three interfaces that we calculated for a pair. Those are at 0 K, and their bare faces can be far more reactive than real ones, while most measurements were made hot.", "works": {"about": "The work of adhesion parts the two materials, and leaves a perfect face of Cu. It's also the work of separation. The last work parts the wire itself, and leaves its 12 nearest atoms in the cell on the partner, in the nearest minimum.", "work_of_adhesion_J_m2": {"r²SCAN": 2.07, "r²SCAN+rVV10": 2.73, "PBEsol": 2.41, "RPBE": 1.06}, "work_of_parting_within_the_wire_J_m2": {"r²SCAN": 3.47, "r²SCAN+rVV10": 4.06, "PBEsol": 3.56, "RPBE": 2.55}, "weaker_cut_by_the_works_of_separation_and_of_parting": {"between the materials": ["r²SCAN", "r²SCAN+rVV10", "PBEsol", "RPBE"]}}, "r²SCAN": {"surface_cells_of_wire_and_partner": [4, 3], "angle_between_their_shortest_lattice_vectors_deg": 30.0, "wire_strain_percent": 0, "partner_principal_strains_percent": [-2.4, -2.4], "wire_thickness_A": 14.0, "partner_thickness_A": 8.9, "wire_atoms_in_a_full_layer": 12, "wire_atoms_added_at_the_interface": 0, "wires_outer_layers": [{"atoms": 12, "spacing_from_the_partners_first_layer_A": 1.69}], "pairs_across_the_interface": {"Cu-N": {"shortest_A": 1.9, "within_2.44_A": {"pairs_per_nm2": 31.6, "mean_A": 2.13}}, "Cu-Ti": {"shortest_A": 2.81, "within_3.5_A": {"pairs_per_nm2": 27.1, "mean_A": 3.06}}}, "layers": {"the wire's first layer": {"Cu": {"atoms": 12, "bader_charge_e": 0.28, "range_of_heights_A": 0.15}}, "the partner's first layer": {"N": {"atoms": 9, "bader_charge_e": -1.5, "range_of_heights_A": 0.14}}, "the wire's middle": {"Cu": {"atoms": 12, "bader_charge_e": 0.0}}, "the partner's middle": {"N": {"atoms": 18, "bader_charge_e": -1.78}, "Ti": {"atoms": 9, "bader_charge_e": 1.87}}}, "work_functions_of_the_bare_faces_eV": {"wire": 4.84, "partner, as strained": 7.14}, "with_more_or_fewer_of_the_wires_atoms": {"about": "These are on the relaxations' mesh, with atoms taken from or given to bulk Cu. The search's slabs have only about 8 Å of the wire, with a free face, and could slide and rebuild. The defects began in the wire's first two layers, and were relaxed with the period and the second interface held, so the two can differ.", "lowest_formation_energy_found_in_the_superlattice_eV": {"vacancy": 0.26, "extra atom": 2.95}, "lowest_slab_found_by_atoms_added_eV": {"-3": 0.68, "-2": 0.52, "-1": 0.3, "0": 0.0, "+1": 2.38}}}, "structure": {"about": "The superlattice's repeat, relaxed in r²SCAN, in Å. The interface is at z = 11.45, with the wire below it, and x is the wire's [-101].", "cell": [[5.057, 0.0, 0.0], [-2.528, 4.379, 0.0], [0.0, 0.0, 22.909]], "atoms": ["Cu 5.052 0.006 0.274", "Cu 1.266 2.185 0.317", "Cu 2.529 0.017 0.317", "Cu 3.775 2.195 0.317", "Cu 1.263 3.657 2.369", "Cu -1.272 3.658 2.369", "Cu -0.006 1.462 2.369", "Cu 2.523 1.466 2.382", "Cu 1.259 0.736 4.433", "Cu -0.005 2.925 4.433", "Cu 2.523 2.925 4.433", "Cu 3.788 0.736 4.433", "Cu 5.052 0.006 6.484", "Cu 2.524 0.010 6.497", "Cu 1.262 2.193 6.497", "Cu 3.784 2.194 6.497", "Cu 1.272 3.656 8.549", "Cu -0.011 1.455 8.549", "Cu -1.276 3.666 8.549", "Cu 2.523 1.466 8.593", "Cu -0.005 2.925 10.497", "Cu 2.548 2.924 10.646", "Cu 3.774 0.716 10.646", "Cu 1.249 0.758 10.646", "N 5.052 0.006 12.250", "N 2.523 1.466 12.260", "N -0.005 2.925 12.392", "Ti 3.369 0.011 13.336", "Ti 0.841 1.460 13.336", "Ti 3.360 2.925 13.336", "N 1.679 0.008 14.658", "N 4.208 1.464 14.658", "N 1.683 2.926 14.658", "Ti -0.005 2.925 15.887", "Ti 5.052 0.006 15.887", "Ti 2.523 1.466 15.888", "N 0.839 1.464 17.117", "N 3.364 2.925 17.117", "N 3.367 0.008 17.117", "Ti 1.687 2.925 18.439", "Ti 1.678 0.011 18.439", "Ti 4.206 1.460 18.439", "N -0.005 2.925 19.383", "N 5.052 0.006 19.515", "N 2.523 1.466 19.525", "Cu 1.270 0.714 21.129", "Cu 3.801 0.756 21.129", "Cu 2.499 2.927 21.129", "Cu -0.005 2.925 21.278"]}, "run_times": ["search for the interface's forms with the learned potentials PET-MAD-XS and PET-MAD, 2 runs (111 atoms): 714 to 1,037 s each on 16 vCPUs (AMD EPYC).", "r²SCAN relaxation of a bulk crystal, in our DFT code, 2 runs (4 to 8 atoms): 9 to 11 s each on 8 vCPUs (AMD EPYC).", "r²SCAN relaxation, in our DFT code, 24 runs (108 to 148 atoms): 10 to 27 s each on one H200.", "r²SCAN relaxation, in our DFT code (109 atoms): 66 s on 16 vCPUs (AMD EPYC).", "r²SCAN relaxation, in our DFT code, 2 runs (110 to 111 atoms): 12 s each on one H100.", "anneals by molecular dynamics, and relaxations with a learned potential, and not DFT, 4 runs (108 to 111 atoms): 371 to 431 s each on one shared H100.", "r²SCAN single point, in our DFT code, 8 runs (111 to 147 atoms): 8 to 59 s each on one H200.", "search for the second interface's translation with the learned potential PET-MAD (147 atoms): 35 s on 8 vCPUs (AMD EPYC).", "search for vacancies and extra atoms with the learned potential PET-MAD (147 atoms): 192 s on 16 vCPUs (AMD EPYC).", "r²SCAN+rVV10 relaxation of a bulk crystal, in our DFT code (4 atoms): 8 s on 8 vCPUs (AMD EPYC).", "r²SCAN+rVV10 single point, in our DFT code, 3 runs (147 atoms): 51 to 60 s each on one H200.", "PBEsol relaxation of a bulk crystal, in our DFT code (4 atoms): 8 s on 8 vCPUs (AMD EPYC).", "PBEsol single point, in our DFT code, 3 runs (147 atoms): 31 to 37 s each on one H200.", "RPBE relaxation of a bulk crystal, in our DFT code (4 atoms): 10 s on 8 vCPUs (AMD EPYC).", "RPBE single point, in our DFT code, 3 runs (147 atoms): 26 to 34 s each on one H200."]}